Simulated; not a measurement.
{"material": "amorphous Si₆₈Al₂₂Sc₁₀ oxide", "family": "silicate, aluminate and oxynitride glasses", "design": {"Al": 22, "Mg": 0, "Sr": 0, "La": 0, "Y": 0, "Sc": 10, "Ta": 0, "Ti": 0, "nitrogen": 0}, "nominal_atomic_percent": {"Si": 23.94, "Al": 7.75, "Sc": 3.52, "O": 64.79}, "method": "One small cell of this glass, which a learned potential quenched from the melt. r²SCAN in the DFT code relaxed the atoms without spin, in a cell whose volume the potential had set, and HSE06 was run on the result. A gap lies between a cell's highest filled and lowest empty levels at Γ, so tail and defect states count. The formation energy is from the elements' crystals and O₂ and N₂ molecules, with no correction. The quench is many orders of magnitude faster than any real melt's, and the glass has no hydrogen or pores, so a deposited film may be denser or lighter. This composition may crystallise or unmix when it is really melted.", "check_against_measurements": "None of these values has been checked against measurements.", "atoms_in_the_cell": {"Al": 7, "O": 53, "Sc": 3, "Si": 19}, "shows_crystalline_order": false, "formation_energy_ev_per_atom": -3.027, "r2scan_gap_ev": 3.86, "hse06_gap_ev": 5.321, "relaxation": {"converged": true, "steps": 7, "energy_change_ev": -0.097, "largest_force_left_ev_per_angstrom": 0.024}, "structure_from_the_learned_potential": {"cubic_cell_side_angstrom": 10.534, "positions_angstrom": {"Al": [[4.76, 3.501, 2.488], [0.599, 4.243, 8.302], [4.638, 7.111, 7.189], [0.619, 9.89, 1.168], [8.88, 7.487, 0.635], [6.975, 4.902, 6.97], [5.095, 4.781, 5.0]], "O": [[1.777, 6.351, 3.028], [1.348, 8.421, 1.603], [9.303, 8.628, 6.886], [1.319, 8.592, 7.185], [0.394, 9.801, 4.987], [5.656, 4.888, 3.321], [7.237, 9.505, 9.879], [3.284, 1.283, 5.924], [0.93, 4.289, 4.241], [2.419, 0.535, 3.662], [0.691, 3.615, 6.739], [0.026, 0.374, 7.362], [5.58, 1.179, 7.092], [4.87, 10.417, 4.331], [7.857, 2.856, 3.034], [9.106, 3.577, 5.241], [3.415, 5.059, 4.803], [1.638, 3.519, 9.402], [1.679, 0.011, 10.486], [2.011, 6.132, 0.43], [3.361, 0.308, 8.377], [7.086, 4.006, 8.451], [7.182, 7.331, 1.045], [9.35, 9.203, 0.916], [5.793, 7.751, 8.387], [9.258, 2.527, 8.375], [4.309, 9.807, 0.032], [3.059, 6.669, 7.753], [3.957, 4.616, 9.851], [9.396, 0.462, 9.787], [1.425, 6.522, 5.585], [8.923, 7.394, 9.348], [7.515, 1.405, 5.205], [5.504, 5.725, 6.476], [10.1, 6.514, 1.365], [6.653, 3.844, 5.479], [4.58, 6.717, 0.873], [3.485, 4.427, 1.812], [9.519, 4.791, 9.128], [8.259, 6.115, 7.18], [4.381, 2.435, 3.818], [3.806, 2.871, 7.958], [3.521, 1.914, 10.393], [6.649, 9.52, 5.986], [8.213, 3.19, 0.296], [0.359, 1.804, 4.738], [4.385, 8.256, 5.907], [5.954, 8.057, 3.782], [5.857, 2.779, 1.384], [0.471, 6.158, 7.944], [7.952, 0.348, 7.623], [0.144, 0.344, 2.512], [7.706, 0.824, 1.286]], "Sc": [[5.929, 6.676, 2.429], [7.63, 8.611, 7.928], [5.547, 8.324, 10.322]], "Si": [[0.107, 9.469, 6.548], [3.748, 1.064, 4.382], [3.222, 3.216, 9.448], [3.491, 5.489, 0.614], [1.67, 7.036, 7.08], [0.191, 3.301, 5.265], [3.979, 1.385, 7.359], [8.366, 3.567, 9.286], [6.875, 0.563, 6.402], [8.321, 10.3, 0.251], [1.948, 5.538, 4.394], [9.378, 6.265, 8.315], [0.812, 0.474, 3.952], [7.774, 2.917, 4.651], [1.136, 6.852, 1.625], [9.368, 0.922, 8.26], [3.189, 0.322, 10.035], [7.393, 2.415, 1.512], [5.4, 9.007, 4.94]]}}, "structure_relaxed_by_dft": {"cubic_cell_side_angstrom": 10.534, "positions_angstrom": {"Al": [[4.761, 3.514, 2.483], [0.614, 4.229, 8.294], [4.625, 7.104, 7.197], [0.646, 9.894, 1.184], [8.879, 7.499, 0.662], [6.976, 4.883, 6.972], [5.089, 4.779, 4.98]], "O": [[1.794, 6.37, 3.026], [1.384, 8.424, 1.586], [9.313, 8.644, 6.893], [1.327, 8.59, 7.211], [0.458, 9.789, 5.004], [5.669, 4.901, 3.309], [7.232, 9.481, 9.859], [3.261, 1.349, 5.925], [0.944, 4.282, 4.217], [2.445, 0.555, 3.648], [0.684, 3.621, 6.725], [0.037, 0.379, 7.361], [5.571, 1.169, 7.072], [4.885, 10.444, 4.392], [7.835, 2.822, 3.025], [9.112, 3.581, 5.213], [3.417, 5.081, 4.814], [1.666, 3.526, 9.391], [1.66, 0.046, 10.484], [2.012, 6.13, 0.439], [3.34, 0.322, 8.362], [7.083, 3.98, 8.454], [7.182, 7.36, 1.068], [9.359, 9.22, 0.898], [5.786, 7.746, 8.393], [9.254, 2.528, 8.339], [4.269, 9.787, 0.008], [3.046, 6.638, 7.744], [3.971, 4.627, 9.873], [9.361, 0.478, 9.766], [1.399, 6.519, 5.578], [8.911, 7.375, 9.362], [7.53, 1.398, 5.213], [5.513, 5.725, 6.468], [10.099, 6.526, 1.376], [6.656, 3.835, 5.471], [4.58, 6.711, 0.889], [3.467, 4.417, 1.828], [9.528, 4.77, 9.131], [8.26, 6.093, 7.192], [4.421, 2.452, 3.831], [3.845, 2.895, 7.965], [3.527, 1.914, 10.377], [6.648, 9.498, 6.007], [8.213, 3.157, 0.285], [0.365, 1.795, 4.752], [4.361, 8.272, 5.943], [5.91, 8.045, 3.809], [5.853, 2.797, 1.357], [0.466, 6.146, 7.948], [7.947, 0.34, 7.614], [0.155, 0.324, 2.537], [7.663, 0.804, 1.26]], "Sc": [[5.927, 6.689, 2.432], [7.633, 8.617, 7.944], [5.504, 8.322, 10.326]], "Si": [[0.128, 9.469, 6.554], [3.758, 1.093, 4.402], [3.25, 3.229, 9.453], [3.481, 5.486, 0.638], [1.665, 7.029, 7.068], [0.196, 3.304, 5.241], [3.973, 1.404, 7.357], [8.371, 3.547, 9.275], [6.865, 0.546, 6.392], [8.313, 10.29, 0.229], [1.945, 5.543, 4.384], [9.384, 6.25, 8.328], [0.842, 0.47, 3.962], [7.777, 2.902, 4.64], [1.139, 6.862, 1.627], [9.362, 0.925, 8.234], [3.168, 0.331, 10.018], [7.371, 2.395, 1.501], [5.377, 9.009, 4.968]]}}, "run_times": ["a learned potential's quench at 7 K/ps in LAMMPS, 4 melts to a run, 4 runs (398 to 403 atoms): 3,181 to 3,207 s each on 4 vCPUs (AMD EPYC).", "a learned potential's quench of 6 small cells in LAMMPS (82 atoms): 179 s on 4 vCPUs (AMD EPYC).", "r²SCAN relaxation, 6 runs (77 to 82 atoms): 23 to 126 s each on 16 vCPUs (AMD EPYC, Intel Xeon).", "r²SCAN single point, 6 runs (77 to 82 atoms): 11 to 28 s each on 16 vCPUs (Intel Xeon).", "HSE06 single point, 6 runs (77 to 82 atoms): 21 to 34 s each on 16 vCPUs (Intel Xeon)."]}